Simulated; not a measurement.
{"formula": "MgPdSi", "space_group": "P2_1/c", "property": "plasma frequency and Fermi velocity", "method": {"name": "r²SCAN", "program": "The DFT code and BoltzTraP2 26.3.1", "known_error": "In our tests on 28 metals, its plasma frequencies missed the measured ones by 13% in the median and were mostly too high, most of all in the magnets Fe and FeSn, at 1.7 and 2.6 times the measured."}, "notes": ["BoltzTraP2 interpolated the bands from 6088 irreducible k-points. The sums over the Fermi surface are at 300 K, without spin–orbit coupling. The plasma frequency is Drude's, unscreened. All electrons are taken to have one mean free path λ, which isn't calculated. Correlations that make electrons heavier are left out."], "structure": {"cell": {"a": 5.57, "b": 5.237, "c": 7.414, "beta": 114.52}, "sites": [["Mg", "4e", 0.2052, 0.1156, 0.3838], ["Pd", "4e", 0.3882, 0.6055, 0.299], ["Si", "4e", 0.1926, 0.6135, 0.5294]], "relaxed_in": "r²SCAN", "starting_structure": "a guess, made by putting other elements into another crystal's structure, and relaxing or resizing it with learned potentials"}, "values": {"plasma_frequency_eV": 3.81, "rms_fermi_velocity_1e5_m_per_s": 5.95, "resistivity_times_mean_free_path_1e-16_ohm_m2": 21.3, "lowest_plasma_frequency_eV": 3.59, "highest_plasma_frequency_eV": 4.2, "resistivity_times_mean_free_path_along_best_axis_1e-16_ohm_m2": 17.6, "resistivity_times_mean_free_path_along_worst_axis_1e-16_ohm_m2": 23.9}, "ground_state": {"method": "r²SCAN", "program": "dft", "energy_above_hull_meV_per_atom": 17, "magnetic_order": "none"}, "notes_on_the_results": {"notes": ["The plasma frequency is 4.20 eV at 13° from a, 3.61 along b and 3.59 at 13° from the normal to the ab plane, with a root mean square of 3.81. On their own k-mesh, these sums have 0.26 states per eV and atom at the Fermi level.", "The resistivity times λ is 17.6 × 10⁻¹⁶ Ω m² at 7° from a, 23.7 at 7° from the normal to the ab plane and 23.9 along b, with a harmonic mean of 21.3."]}, "run_times": {"this_property": ["r²SCAN single point with band energies, 14 runs (12 atoms, 252 k-points): from 14 s (bands at 124 k-points) to 38 s (bands at 1,062 k-points) on 16 vCPUs (AMD EPYC), summing to 5.8 min.", "BoltzTraP2, band interpolation and Boltzmann transport, 4 runs (12 atoms, 4 bands): from 4 s (124 irreducible k-points) to 30 s (2,124 irreducible k-points) on 4 vCPUs (AMD EPYC), summing to 45 s.", "BoltzTraP2, band interpolation and Boltzmann transport (12 atoms, 4 bands, 6,088 irreducible k-points): 97 s on 32 vCPUs (AMD EPYC).", "Together these used 2.5 vCPU-hours."]}}